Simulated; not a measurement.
{"property": "local vibrational modes of a defect", "host": "bixbyite Y₂O₃", "formula": "Y2O3", "defect": "F on a site of O paired with an interstitial H", "symbol": "F_O–H_i", "charge": "0", "space_group_of_the_host": "Ia-3", "series": ["Local modes of an interstitial H paired with another defect, in bixbyite Y₂O₃", "Local modes of F_O–H_i in bixbyite Y₂O₃, by charge", "Local modes of F_O–H_i(0) across hosts"], "method": "Every value is calculated by DFT, and not measured, in the plane-wave PAW program VASP 6.6.1, and is in the meta-GGA r²SCAN unless it's under another method's name. The cell has 160 sites, on the lattice of r²SCAN in our DFT code, with one mean-value k-point, a cutoff of 500 eV and the PAW files F_GW_new, H_GW, O_GW_new and Y_sv. Each run began with a rough one in PBEsol. The form and spin that it starts from were the lowest at this charge in HSE06, in a search of many sites, shapes and spins in our DFT code, on an earlier build, in which this charge is stable for some Fermi levels. That leaves out states whose carrier spreads into the host's bands. Such a search misses a lower form in about 4% of cases. r²SCAN relaxed that start, and moved each light atom (H#1 and F#2) by ±0.02 Å along three axes. The other force constants began as the perfect supercell's in r²SCAN, with guessed springs for new bonds. Those that a local mode needs were then calculated, by further moves along it, until at least 95% of it lay along calculated moves. That analysis is by our own code. To compare methods, r²SCAN, the screened hybrid HSE06 and the GGAs PBEsol and RPBE were each set to relax the defect in a cell of 80 sites with one k-point, and to move it there along the highest of those modes, up to three (only the highest of a degenerate set), allowing for a small change in their shape. All keep that one lattice. Each method's own would change its values. There is no dispersion term, spin–orbit coupling, temperature or zero-point expansion of the lattice.", "lab_check": "For modes of H, r²SCAN passed a check against 43 measured lines, mostly stretches, in Si, Ge, III–V and II–VI compounds and oxides. Taking the anharmonic fundamental where one is given, it was 3.3% off on average and 12% at worst, and its changes between defects in one host were 15% off, with the right sign in all 61 that were over 3%. Ten of those stretches have only a harmonic value, which was 5% too high on average. With the same anharmonic shifts, HSE06 was about 4% off (mostly too high), PBEsol 6% (mostly too low) and RPBE 3%. For modes of heavier atoms, r²SCAN passed a check against 45 measured lines in semiconductors, with none in an oxide. It found no mode for one. Its harmonic values of the rest were 2.0% off on average and 9% at worst, and its changes between defects in one host were 8% off, with the right sign in 269 of the 270 that were over 3%. HSE06 was about 2% off, and PBEsol and RPBE 3 to 4% too low. Over both H and heavier atoms, 45 isotope shifts were 4.6% off. Most of the measured lines were read in abstracts, reviews and tables, and no mode in a gap of the host's bands was among them.", "known_error": "Most defects' modes in such crystals differ by under 3% between this cell and a smaller one. But among those for which the smaller was given up, as here, they differed by up to 15%, and no cell larger than this one was tried. Harder PAW files at 950 eV changed 115 defects' modes by 0.5% on average and 7% at most. Moving every atom changed three defects' by at most 0.2%. A mode near a band's edge can count as local in one cell and not in another, and one can be missed if it's weakly localised, above all in a gap, or if it lies mostly on a displaced neighbour. Under 1,000 cm⁻¹ HSE06's values, which come from its forces, are now and then rough. ", "definitions": "A local mode here lies outside the perfect crystal's phonon bands (over 1% above their top, or in a gap and 2.5% clear of them), and has at least 30% of its kinetic energy on the light atoms and their neighbours. The defect's other atoms may have modes of their own, which are given apart, and only where they were calculated and lie over 2% above the bands. The point group is that of the atoms within about 3 Å of the defect, to 0.05 Å. Modes that it makes degenerate are given as one, at their mean, since the cell's shape and its k-points can split them, and can lower the point group too. Wavenumbers are harmonic unless they're called anharmonic, and are for each element's commonest isotope. Whether a mode shows in infrared absorption or Raman scattering isn't calculated. A light atom's force constants and own wavenumbers are with every other atom held, along its three principal axes, and aren't lines of a spectrum. Its quartiles are those of the wavenumbers among which its kinetic energy along that axis is shared once all atoms move. Inside the host's bands these are rough, since they rest mostly on the perfect crystal's force constants, and are no sharp lines. A small v is a vacancy.", "notes": ["A smaller cell, of 80 sites, was tried first and given up. A light atom's bond came out 0.6% off the search's."], "structure_in_r²SCAN": {"shape": "One H lies between the sites, with 4 Y at 2.18 to 2.34 Å and 6 O at 2.53 to 2.60 Å. One F lies on a 4-fold site of O, with 4 Y at 2.34 to 2.54 Å and 4 O at 2.88 to 2.93 Å. Those two atoms are 4.64 Å apart.", "point_group": "C1", "atoms_Å": {"H#1": "0.000 0.000 0.000", "F#2": "2.813 -2.864 -2.321", "Y#3": "1.273 -1.044 -1.432", "Y#4": "-1.496 1.363 -1.123", "Y#5": "-1.129 -1.500 1.370", "Y#6": "4.532 -3.927 -1.145", "Y#7": "1.356 1.340 1.360", "Y#8": "1.376 -3.889 -3.931", "Y#9": "4.133 -1.506 -3.893", "O#10": "-2.485 0.042 0.459", "O#11": "0.040 0.471 -2.493", "O#12": "0.467 -2.497 0.049", "O#13": "0.061 2.578 -0.061", "O#14": "-0.060 0.039 2.594", "O#15": "2.597 -0.083 0.066", "O#16": "5.642 -2.376 -2.468", "O#17": "0.001 -2.462 -2.803", "O#18": "2.905 0.002 -2.785"}, "largest_force_left_eV/Å": 0.007}, "electrons_in_r²SCAN": {"net_spin_μB": 0, "least_gap_within_one_spin_at_the_k_point_eV": 4.34, "energies_of_other_net_spins_above_it_unrelaxed_with_80_sites_and_one_k_point_eV": {"2 μB": 4.63}}, "top_of_the_host's_phonon_bands_in_r²SCAN": "619 cm⁻¹, from the force constants of a perfect cell of 160 sites. Those lack the long-range field of the longest longitudinal optical waves, which may lie higher, or in a gap. Without that field a gap among the optical bands can also close, and a mode in it then isn't listed.", "local_modes": [{"r²SCAN_wavenumber_cm⁻¹": 1232, "degeneracy": 1, "lies": "99% above the host's phonon bands", "shares_of_its_kinetic_energy": {"H#1": 0.98}, "moves_for_a_longest_of_1": {"H#1": "-0.70 0.44 0.56"}, "changes_of_bonds_with_those_moves": {"H#1–Y#3": 0.99, "H#1–Y#4": -0.44, "H#1–Y#5": -0.38, "H#1–Y#7": -0.17, "H#1–O#10": -0.81, "H#1–O#11": 0.49, "H#1–O#12": 0.56, "H#1–O#13": -0.42, "H#1–O#14": -0.59, "H#1–O#15": 0.71}, "direction_of_H#1's_move": "11° from a ⟨111⟩ direction", "isotopes_in_r²SCAN": [{"change": "D in place of H at H#1", "wavenumber_cm⁻¹": 880, "shift_cm⁻¹": -351.6, "ratio_of_H's_to_D's": 1.399}], "by_method_with_80_sites_and_one_k_point_cm⁻¹": {"r²SCAN": 1238, "HSE06": 1241, "PBEsol": 1189, "RPBE": 1217}, "methods'_range_as_%_of_their_mean": 4.3}, {"r²SCAN_wavenumber_cm⁻¹": 1116, "degeneracy": 1, "lies": "80% above the host's phonon bands", "shares_of_its_kinetic_energy": {"H#1": 0.97}, "moves_for_a_longest_of_1": {"H#1": "0.09 -0.72 0.69"}, "changes_of_bonds_with_those_moves": {"H#1–Y#4": 0.82, "H#1–Y#5": -0.82, "H#1–O#11": 0.83, "H#1–O#12": -0.75, "H#1–O#13": 0.75, "H#1–O#14": -0.69, "H#1–O#15": -0.14}, "direction_of_H#1's_move": "6° from a ⟨110⟩ direction", "isotopes_in_r²SCAN": [{"change": "D in place of H at H#1", "wavenumber_cm⁻¹": 802, "shift_cm⁻¹": -314.3, "ratio_of_H's_to_D's": 1.392}], "by_method_with_80_sites_and_one_k_point_cm⁻¹": {"r²SCAN": 1134, "HSE06": 1136, "PBEsol": 1082, "RPBE": 1106}, "methods'_range_as_%_of_their_mean": 4.8}, {"r²SCAN_wavenumber_cm⁻¹": 969, "degeneracy": 1, "lies": "57% above the host's phonon bands", "shares_of_its_kinetic_energy": {"H#1": 0.95}, "moves_for_a_longest_of_1": {"H#1": "-0.71 -0.54 -0.46"}, "changes_of_bonds_with_those_moves": {"H#1–Y#3": -0.15, "H#1–Y#4": -0.37, "H#1–Y#5": -0.42, "H#1–Y#7": 0.98, "H#1–O#10": -0.63, "H#1–O#11": -0.36, "H#1–O#12": -0.4, "H#1–O#13": 0.56, "H#1–O#14": 0.47, "H#1–O#15": 0.72}, "direction_of_H#1's_move": "10° from a ⟨111⟩ direction", "isotopes_in_r²SCAN": [{"change": "D in place of H at H#1", "wavenumber_cm⁻¹": 709, "shift_cm⁻¹": -259.9, "ratio_of_H's_to_D's": 1.366}], "by_method_with_80_sites_and_one_k_point_cm⁻¹": {"r²SCAN": 970, "HSE06": 972, "PBEsol": 942, "RPBE": 947}, "methods'_range_as_%_of_their_mean": 3.2}], "light_atoms_in_r²SCAN": [{"atom": "H#1", "neighbours_Å": {"Y#3": 2.182, "Y#4": 2.314, "Y#5": 2.324, "Y#7": 2.342, "O#10": 2.528, "O#11": 2.537, "O#12": 2.541, "O#13": 2.579, "O#14": 2.595, "O#15": 2.599}, "principal_axes": [{"axis": "-0.70 0.44 0.56", "force_constant_eV/Å²": 5.54, "own_wavenumber_cm⁻¹": 1223, "quartiles_cm⁻¹": [1230, 1230, 1230]}, {"axis": "-0.09 0.72 -0.69", "force_constant_eV/Å²": 4.52, "own_wavenumber_cm⁻¹": 1104, "quartiles_cm⁻¹": [1120, 1120, 1120]}, {"axis": "0.71 0.53 0.46", "force_constant_eV/Å²": 3.33, "own_wavenumber_cm⁻¹": 948, "quartiles_cm⁻¹": [970, 970, 970]}], "harmonic_zero_point_energy_saved_by_D_meV": 59}, {"atom": "F#2", "neighbours_Å": {"Y#6": 2.338, "Y#8": 2.389, "Y#9": 2.461, "Y#3": 2.544, "O#16": 2.875, "O#17": 2.881, "O#18": 2.905}, "principal_axes": [{"axis": "-0.81 0.20 -0.55", "force_constant_eV/Å²": 8.15, "own_wavenumber_cm⁻¹": 342, "quartiles_cm⁻¹": [290, 330, 370]}, {"axis": "0.49 0.74 -0.45", "force_constant_eV/Å²": 4.71, "own_wavenumber_cm⁻¹": 260, "quartiles_cm⁻¹": [230, 230, 250]}, {"axis": "-0.32 0.64 0.70", "force_constant_eV/Å²": 3.31, "own_wavenumber_cm⁻¹": 218, "quartiles_cm⁻¹": [190, 210, 210]}]}], "bonds_by_method_with_80_sites_and_one_k_point_Å": {"H#1–Y#3": {"r²SCAN": 2.181, "HSE06": 2.18, "PBEsol": 2.185, "RPBE": 2.178}, "mean from F#2 to Y#6 and Y#8": {"r²SCAN": 2.369, "HSE06": 2.374, "PBEsol": 2.37, "RPBE": 2.374}}, "host_crystal": {"primitive_cell_Å": ["5.3045 5.3045 5.3045", "5.3045 -5.3045 -5.3045", "-5.3045 5.3045 -5.3045"], "supercell_matrices": {"160 sites": [[-1, 1, 0], [0, -1, 1], [1, 2, 1]], "80 sites": [[1, 0, 1], [0, 1, 1], [-1, -1, 0]]}}, "run_times": ["r²SCAN relaxation, force constants and local modes, in VASP, in the small cell (81 atoms): 3,220 s on 16 vCPUs (AMD EPYC).", "r²SCAN relaxation, force constants and local modes, in VASP, in the main cell (161 atoms): 5,153 s on 32 vCPUs (AMD EPYC).", "r²SCAN relaxation and displacements, in VASP, in the small cell (81 atoms): 2,262 s on 16 vCPUs (Intel Xeon).", "HSE06 relaxation and displacements, in VASP, in the small cell (81 atoms): 2,408 s on 32 vCPUs (AMD EPYC).", "PBEsol relaxation and displacements, in VASP, in the small cell (81 atoms): 900 s on 16 vCPUs (AMD EPYC).", "RPBE relaxation and displacements, in VASP, in the small cell (81 atoms): 765 s on 16 vCPUs (Intel Xeon).", "r²SCAN single point at another spin, in VASP, in the small cell (81 atoms): 398 s on 16 vCPUs (AMD EPYC)."]}